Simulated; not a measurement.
{"property": "cleavage with guests", "host": "Cu", "host_structure": "fcc", "plane": "(1 1 1)", "guest": "Se on Cu sites", "coverage": "4.52 per nm², which is 1 in 4 of the plane's own cells", "series": ["The cleavage of fcc Cu on (1 1 1), with guests on Cu sites, 1 in 4 cells", "The cleavage of fcc Cu on (1 1 1), with Se on Cu sites"], "definition": "The guests lie in an ordered sheet at the cut. The work of separation is the energy to part the crystal at a cut, per unit area, and so is the sum of the two new faces' energies. The rigid one moves the two sides apart with no atom relaxed, and the traction is its slope with the opening. The relaxed work's change for each guest is the guest's energy on the new face less that in the crystal, which is the segregation energy in Rice and Wang's theory of embrittlement. A negative one weakens the crystal. The number of guests is fixed, as in a fast fracture, and every cell is neutral. The relaxed work takes them from their lowest form in the crystal to their lowest on a face, and the rigid one parts the crystal as it has relaxed around them. The rigid values are those of one cut. The cut one layer further along, or one that leaves the guests on the other half, can be weaker. Other defects of the same atoms in the crystal, such as an interstitial guest beside a vacancy, weren't searched, and may be lower. The z axis is the plane's normal, so a slab's upper face is (1 1 1).", "method": "r²SCAN in VASP 6.6.1 (a patched build), on 28 sites that are 14.4 Å thick, in a cell of 5.05 × 5.05 Å at 60°, with about 12.5 Å of vacuum once they're apart. The learned potential PET-MAD ranked the plane's cuts, of which r²SCAN's lowest was taken, and searched the clean faces for a reconstruction in this cell. It then relaxed the guest from the faces' outermost Cu sites, and from each sort of Cu site in the crystal, in 22 relaxations. r²SCAN relaxed the lowest forms, and every value and structure here is DFT's. In the crystal the plane's lattice and the cell's lean were held, and its height relaxed on the coarser mesh, so the traction at no opening isn't quite zero. The guest was given no moment of its own in its relaxations. Proposed forms in which a layer peels off, or a whole dense plane of a clean face slides onto other sites, were left out, since in a metastable crystal they begin another phase. The slab's middle, with 4 of its atoms, was held as in the crystal. The rest was relaxed on 36 k-points, and the energy is on 108 k-points, with Methfessel–Paxton smearing of 0.3 eV and, where its faces differ, a dipole correction. A relaxation had that only if the slab has a gap and its two vacuum levels differ by over 1 eV. The closed cell has the same points in the plane, and its cut was opened by lengthening its third vector, with fewer points along that as it opens, which can move the curve's tail by up to 3% of the work. All values are from plane waves to 600 eV and the PAW datasets Cu_GW and Se_GW. Stresses were corrected for the basis's Pulay stress. The clean cells were run without spin. PBEsol, RPBE and r²SCAN+rVV10 repeated the key energies, and the traction at r²SCAN's peak, as single points on its structures, strained to their own lattices, but for r²SCAN+rVV10, which is on r²SCAN's. The other functionals had the starting moments of r²SCAN's magnetic states, and tried no others. Bader's charges are from critic2. Neighbours are listed out to 3.08 Å, or to 1.22 times the nearest one's distance if that is more, and gaps are those on the k-mesh. There is no spin–orbit coupling, zero-point motion or temperature.", "known_errors": "On the cases calculated so far, the main method missed its check against published measurements, most of them taken from abstracts or at second hand: against solutes' measured enthalpies of segregation to elements' surfaces, the sign was right in 63 of 69. The size was off by 85% (0.33 eV) at the median of 30, and typically 1.7 times the measured one, and the order was right in 87% of the pairs whose measurements differ by over 30%. In a few tests, a finer k-mesh, a thicker slab or single points in a second code, our DFT code, moved a guest's change in the relaxed work by about 0.01 eV, or under 1% of its cell's work. A harder search of 9 random cases moved none by over 0.01 eV. Those forms are included, but a face, or a guest on a site, may have a lower one too. The changes in the rigid work and the traction depend far more on the guest's form, and on how it lies to the cut: with N in AlN, two equally low forms give the first as 0.0 and −1.0 eV. ", "change_in_the_relaxed_work_eV_per_guest": {"r2SCAN": -1.94, "PBEsol": -1.68, "RPBE": -1.52, "r2SCAN+rVV10": -1.95}, "agreement_on_that_change": "The methods agree on the sign. They span 0.43 eV, or 24% of their mean size.", "change_in_the_relaxed_work_percent": {"r2SCAN": -44.8, "PBEsol": -37.1, "RPBE": -46.8, "r2SCAN+rVV10": -37.8}, "change_in_the_rigid_work_eV_per_guest": {"r2SCAN": -1.59, "PBEsol": -1.45, "RPBE": -1.28, "r2SCAN+rVV10": -1.62}, "change_in_the_peak_traction_percent": {"r2SCAN": -36.3, "PBEsol": -30.2, "RPBE": -33.8, "r2SCAN+rVV10": -33.7}, "agreement_on_the_traction's_change": "The methods agree on the sign. They span 6.1 percentage points, or 18% of their mean size.", "relaxed_work_of_separation_J_per_m2": {"with_guests": {"r2SCAN": 1.734, "PBEsol": 2.07, "RPBE": 1.183, "r2SCAN+rVV10": 2.31}, "clean": {"r2SCAN": 3.14, "PBEsol": 3.29, "RPBE": 2.22, "r2SCAN+rVV10": 3.72}}, "peak_traction_GPa": {"with_guests": {"r2SCAN": 14.2, "PBEsol": 16.5, "RPBE": 11.5, "r2SCAN+rVV10": 15.9}, "clean": {"r2SCAN": 22.2, "PBEsol": 23.7, "RPBE": 17.3, "r2SCAN+rVV10": 24.0}}, "cut": {"bonds_broken_in_the_cell": "12 Cu–Cu of 2.53 Å", "outermost_atoms": "4 Cu on both faces", "gap_between_its_atomic_planes_ang": 2.06}, "perfect_crystal_r2SCAN": {"space_group": "Fm-3m (225)", "conventional_cell_to_which_the_indices_refer": {"a_ang": 3.573}, "atoms": [{"element": "Cu", "neighbours_ang": "12 Cu at 2.527", "bader_charge_e": 0.0}]}, "guest_in_the_crystal_r2SCAN": {"distance_from_the_cut's_middle_ang": 1.09, "neighbours_ang": "6 Cu at 2.527, 6 Cu at 2.635", "bader_charge_e": -0.49, "expansion_along_the_normal_ang": 0.19, "starts_on_the_coarser_mesh": [{"start": "one of the search's", "ended": "as the one given"}], "structure": {"cell_ang": [[5.053, 0.0, 0.0], [2.527, 4.376, 0.0], [-2.527, -1.459, 14.632]], "atoms_ang": ["Cu 1.263 0.729 1.112", "Cu 2.527 1.459 3.180", "Cu 3.790 2.188 5.243", "Cu 5.054 2.918 7.301", "Cu 6.317 3.647 9.350", "Cu 7.560 4.365 11.408", "Cu 2.506 2.929 1.133", "Cu 3.790 3.646 3.180", "Cu 5.054 4.376 5.240", "Cu 6.317 5.105 7.301", "Cu 7.581 5.835 9.361", "Cu 8.844 6.588 11.408", "Cu 10.107 7.294 13.587", "Cu 3.790 0.706 1.133", "Cu 5.053 1.459 3.180", "Cu 6.317 2.189 5.240", "Cu 7.580 2.918 7.301", "Cu 8.844 3.648 9.361", "Cu 10.127 4.365 11.408", "Cu 11.370 5.106 13.587", "Cu 5.074 2.929 1.133", "Cu 6.317 3.647 3.192", "Cu 7.580 4.376 5.240", "Cu 8.844 5.106 7.299", "Cu 10.106 5.835 9.361", "Cu 11.370 6.565 11.430", "Cu 12.634 7.294 13.587", "Se 8.844 5.106 13.587"]}}, "guest_on_a_face_r2SCAN": {"face": "upper", "height_over_the_host's_outermost_atom_ang": 0.76, "neighbours_ang": "3 Cu at 2.549, 3 Cu at 2.726", "bader_charge_e": -0.55, "work_function_eV": {"upper_face": 4.91, "lower_face": 4.86}, "starts_on_the_coarser_mesh": [{"start": "one of the search's", "ended": "as the one given"}], "structure": {"cell_ang": [[5.053, 0.0, 0.0], [2.527, 4.376, 0.0], [0.0, 0.0, 24.9]], "atoms_ang": ["Cu 1.265 0.729 6.286", "Cu 2.527 1.457 8.333", "Cu 3.792 2.187 10.381", "Cu 5.055 2.917 12.439", "Cu 6.318 3.646 14.493", "Cu 7.594 4.359 16.551", "Cu 2.527 2.917 6.293", "Cu 3.791 3.648 8.333", "Cu 5.056 4.375 10.386", "Cu 6.318 5.105 12.439", "Cu 7.584 5.828 14.493", "Cu 8.824 6.562 16.551", "Cu 10.060 7.214 18.583", "Cu 3.792 0.727 6.293", "Cu 5.056 1.457 8.333", "Cu 6.318 2.189 10.386", "Cu 7.582 2.917 12.439", "Cu 8.849 3.651 14.493", "Cu 10.117 4.395 16.551", "Cu 11.464 5.103 18.583", "Cu 5.056 2.918 6.293", "Cu 6.318 3.646 8.334", "Cu 7.580 4.375 10.386", "Cu 8.845 5.105 12.439", "Cu 10.102 5.835 14.493", "Cu 11.372 6.564 16.532", "Cu 12.591 7.374 18.583", "Se 8.845 5.105 19.340"]}}, "clean_slab_r2SCAN": {"work_function_eV": 4.85, "largest_move_from_the_crystal's_sites_ang": 0.03}, "rigid_opening_with_guests_r2SCAN": {"columns": ["opening_ang", "energy_J_per_m2", "traction_GPa"], "rows": ["0 | 0.0 | -0.16", "0.25 | 0.167 | 12.0", "0.45 | 0.436 | 14.2", "0.65 | 0.714 | 13.4", "0.9 | 1.024 | 11.2", "1.4 | 1.462 | 6.45", "2.2 | 1.802 | 2.47", "apart | 1.993 | –"]}, "rigid_opening_clean_r2SCAN": {"columns": ["opening_ang", "energy_J_per_m2", "traction_GPa"], "rows": ["0 | 0.0 | -0.19", "0.25 | 0.274 | 18.7", "0.45 | 0.694 | 22.2", "0.65 | 1.133 | 21.2", "0.9 | 1.622 | 17.8", "1.4 | 2.318 | 10.5", "2.2 | 2.866 | 4.09", "apart | 3.148 | –"]}, "run_times": ["r²SCAN relaxation of the crystal, in VASP (1 atoms): 227 s on 16 vCPUs (AMD EPYC).", "a search of cuts and their faces on the learned potential PET-MAD (7 atoms): 66 s on 16 vCPUs (Intel Xeon).", "r²SCAN relaxation of a slab, in VASP (7 atoms): 104 s on 16 vCPUs (AMD EPYC).", "r²SCAN relaxation of a slab, from a shake, in VASP (7 atoms): 236 s on 16 vCPUs (AMD EPYC).", "a search of faces in a wider cell on the learned potential PET-MAD (28 atoms): 185 s on 16 vCPUs (AMD EPYC).", "r²SCAN relaxation of a slab, in VASP, 2 runs (28 atoms): 208 to 375 s each on 32 vCPUs (AMD EPYC).", "r²SCAN relaxation of a slab, from a shake, in VASP (28 atoms): 1,334 s on 32 vCPUs (AMD EPYC).", "a search of a guest's sites on the learned potential PET-MAD (28 atoms): 143 s on 16 vCPUs (AMD EPYC).", "r²SCAN single point of the closed cell, in VASP, 3 runs (28 atoms): 262 to 1,011 s each on 32 vCPUs (AMD EPYC, Intel Xeon).", "r²SCAN single point of a slab, in VASP, 4 runs (28 atoms): 342 to 851 s each on 32 vCPUs (AMD EPYC).", "r²SCAN single point of a partly opened cut, in VASP, 12 runs (28 atoms): 322 to 592 s each on 32 vCPUs (AMD EPYC, Intel Xeon).", "PBEsol relaxation of the crystal, in VASP (1 atoms): 38 s on 16 vCPUs (AMD EPYC).", "PBEsol single point of the closed cell, in VASP, 2 runs (28 atoms): 445 to 480 s each on 32 vCPUs (AMD EPYC).", "PBEsol single point of a slab, in VASP, 4 runs (28 atoms): 281 to 379 s each on 32 vCPUs (AMD EPYC, Intel Xeon).", "PBEsol single point of a partly opened cut, in VASP, 2 runs (28 atoms): 206 to 257 s each on 32 vCPUs (AMD EPYC).", "RPBE relaxation of the crystal, in VASP (1 atoms): 43 s on 16 vCPUs (AMD EPYC).", "RPBE single point of the closed cell, in VASP, 2 runs (28 atoms): 441 to 640 s each on 32 vCPUs (AMD EPYC).", "RPBE single point of a slab, in VASP, 4 runs (28 atoms): 289 to 835 s each on 32 vCPUs (AMD EPYC, Intel Xeon).", "RPBE single point of a partly opened cut, in VASP, 2 runs (28 atoms): 268 to 368 s each on 32 vCPUs (AMD EPYC, Intel Xeon).", "r²SCAN+rVV10 single point of the closed cell, in VASP, 2 runs (28 atoms): 590 to 982 s each on 32 vCPUs (AMD EPYC).", "r²SCAN+rVV10 single point of a slab, in VASP, 4 runs (28 atoms): 474 to 821 s each on 32 vCPUs (AMD EPYC, Intel Xeon).", "r²SCAN+rVV10 single point of a partly opened cut, in VASP, 2 runs (28 atoms): 441 to 475 s each on 32 vCPUs (AMD EPYC).", "r²SCAN relaxation of the crystal with its guest, in VASP (28 atoms): 528 s on 32 vCPUs (AMD EPYC)."]}